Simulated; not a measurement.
{"material": "P6₃/mmc AuSn(10-10) on F-43m VFeSb(100)", "family": "metals on semiconductors and insulators", "design": {"substrate": "VFeSb", "film": "AuSn", "fit": 1}, "method": "One abrupt interface between two stoichiometric slabs in vacuum, at 0 K, with the film strained to the substrate. Indices are on the axes of each space group's standard setting. Each crystal was relaxed beforehand in r²SCAN+rVV10 in VASP. The learned potential PET-MAD ranked its faces and endings, and with D3 chose the arrangement, and but for magnetic metals and some other magnets set the film's thinning and inner displacements and each slab's far face, which DFT holds as they are. r²SCAN+rVV10 in our DFT code (PAW, 480 eV, dipole correction) relaxed up to 6 Å on each side of the interface, and the same atoms of each slab alone, for up to three pairs of endings. The values are those of the pair with the highest work of separation less the cost of its two cuts, which is the potential's less what the bare slabs gain in DFT. Band edges are those of the unstrained bulk crystals in HSE06, plus any spin–orbit shift from r²SCAN in VASP, lined up by the atoms' potentials in each slab's middle, and followed to the interface along any field there.", "check_against_measurements": {"summary": "The barriers were compared with published measurements on 249 pairs, whatever face was measured and with a pair's two barriers related by its measured gap, and were 0.45 eV off for electrons and 0.53 for holes (root mean square), with the largest misses on wide gaps. Their differences between two substrates under one metal beat predicting none, though for electrons only narrowly without the gaps of over 5 eV, but those between two metals on one substrate didn't: they were 0.44 eV off against 0.38, though 70% of those measured at 0.2 eV or more had the right sign. The works were compared with those of 62 pairs, mostly from liquid drops on ceramics or glass and then raised by 28% (the median by which the solid metals' calculated surface energies exceed their liquids' measured surface tensions), and were 0.76 J/m² too high on average, most of all on nitrides, SiC and diamond, and their differences were worse than predicting none (1.04 against 0.54 J/m²). The dipole is unchecked. Where two metals' barriers were calculated to differ by 0.65 eV or more, the measured difference was typically a third of that, so a ranking of metals is the calculation's, and may not hold in real contacts. The 25 electron barriers that were calculated at 0.6 eV or less, with 1.5 eV or more for holes, were 0.5 eV too low on average. About a fifth of the library was added after this comparison: most of its magnets, ordered alloys and semimetals, every crystal of over 24 atoms, and those with Pr, Nd or a noble gas. Eleven electron barriers with those metals, seven of them Cr's, were then 0.77 eV off, or 0.43 without Cr on BN, which was 2.2 eV too low. Three more were stopped unfinished.", "properties": {"electron barrier": {"bar": "missed, with an error in a change of substrate of 0.63 eV, against a bar of 0.40 and 1.31 for predicting no change", "least_change_taken_as_resolved": "0.65 eV"}, "hole barrier": {"bar": "missed, with an error in a change of substrate of 0.80 eV, against a bar of 0.40 and 1.71 for predicting no change", "least_change_taken_as_resolved": "0.8 eV"}}, "failed": {"a barrier's change between two metals on one substrate": "an error of 0.44 eV, against a bar of 0.40 and 0.38 for predicting no change", "work of separation": "an error in a change of 1.04 J/m², against a bar of 0.45 and 0.54 for predicting no change"}}, "known_limit": "Against measurements of liquid metals on crystals with a gap, this method's works of separation did worse than predicting no change. They are those of ideal, clean faces, and can be many times the measured ones, above all on diamond, SiC and nitrides. Our DFT code often warns that a k-mesh, which is shifted off Γ, lacks the crystal's symmetry. For 107 bulk crystals with that warning, the HSE06 gaps were within 0.1 eV of VASP's. Its effect on the slabs is untested.", "warnings": ["Nothing tests how far the two crystals would react in time, or whether this interface could be grown. Other faces, endings or oxygen contents can give very different values."], "caution": "Some of these results are doubtful; see the notes after them.", "substrate": {"formula": "VFeSb", "space_group": "F-43m", "lattice_lengths_A": [5.738, 5.738, 5.738], "face": "(100)", "cells_in_the_ending": 2, "outer_planes_before_relaxing": "Fe, V₂Sb₂ at 1.4 Å, Fe₂ at 2.9 Å", "on_the_relaxed_bare_face": "each element's outermost atom lies at a depth of 0.0 Å for Fe, 0.9 Å for Sb and 1.3 Å for V", "hse06_gap_eV": 1.44, "r2scan_rvv10_gap_without_spin_orbit_coupling_eV": 0.6, "spin_orbit_coupling_included": true, "bare_ionisation_energy_eV": 4.61, "bare_electron_affinity_eV": 3.16}, "film": {"formula": "AuSn", "space_group": "P6_3/mmc", "lattice_lengths_A": [4.334, 4.334, 5.586], "face": "(10-10)", "cells_in_the_ending": 1, "outer_planes_before_relaxing": "Sn, Au₂ at 1.3 Å, Sn at 2.5 Å", "on_the_relaxed_bare_face": "each element's outermost atom lies at a depth of 0.0 Å for Sn and 1.2 Å for Au", "note": "The lattice lengths are the unstrained crystal's, and the bare levels the strained film's.", "bare_work_function_eV": 4.41}, "fit": "4 cells of AuSn(10-10) on 6 of VFeSb(100), with [0001] along [001], in 98.8 Å² and 208 atoms; the film is strained by +2.7% and −0.7% in the plane and −1.2% along its normal", "values": {"electron_barrier_eV": 0.64, "hole_barrier_eV": 0.81, "work_of_separation_J_per_m2": 1.93, "shortest_distance_across_A": 2.61, "interface_dipole_eV": 0.61}, "standard_errors": {}, "definitions": {"electron_barrier_eV": "The substrate's conduction edge less the Fermi level.", "hole_barrier_eV": "The Fermi level less the substrate's valence edge.", "work_of_separation_J_per_m2": "The energy to part the interface into two relaxed slabs, with the film still strained.", "shortest_distance_across_A": "The shortest distance between an atom of the substrate and one of the film.", "interface_dipole_eV": "How far joining raises the film's levels against the substrate's, from where a common vacuum level puts them."}, "search": ["the learned potential PET-MAD, with D3's dispersion, relaxed 32 placings, and has a work of separation of 2.03 J/m² for this one", "VFeSb(100) is made neutral by a partly filled outer plane, and ends, before relaxing and in 2 cells of its face, in Fe, V₂Sb₂ at 1.4 Å, Fe₂ at 2.9 Å", "AuSn ends, before relaxing and in one cell of its face, in Sn, Au₂ at 1.3 Å, Sn at 2.5 Å"], "other_endings": [], "bonding": "shortest distance across 2.61 Å (Au–Fe, the film's atom first); contacts within 1.17 times their covalent radii and 0.7 Å of both atoms' shortest: Au–Fe 8.1 per nm² at 2.61–2.98 Å, Sn–Fe 3.0 per nm² at 2.79–3.08 Å, Sn–V 4.0 per nm² at 2.80–2.84 Å, Au–V 4.0 per nm² at 2.84–3.28 Å, Au–Sb 2.0 per nm² at 2.88–3.18 Å, Sn–Sb 6.1 per nm² at 2.94–3.20 Å", "structure": {"cell_A": [[4.058, 4.058, 0.0], [-12.173, 12.173, 0.0], [0.0, 0.0, 50.4]], "symbols": "Fe V Sb V Sb Fe Fe V Sb V Sb Fe Fe V Sb V Sb Fe Fe V Sb V Sb Fe Fe V Sb V Sb Fe Fe V Sb V Sb Fe Fe V Sb V Sb Fe Fe V Sb V Sb Fe Fe V Sb V Sb Fe Fe V Sb V Sb Fe Fe V Sb V Sb Fe Fe V Sb V Sb Fe Fe V Sb V Sb Fe Fe V Sb V Sb Fe Fe V Sb V Sb Fe Fe V Sb V Sb Fe Fe V Sb V Sb Fe Fe V Sb V Sb Fe Fe V Sb V Sb Fe Fe V Sb V Sb Fe Fe V Sb V Sb Fe Fe V Sb V Sb Fe Fe V Sb V Sb Fe Fe V Sb V Sb Fe Sn Au Au Sn Sn Au Au Sn Sn Au Au Sn Sn Au Au Sn Sn Au Au Sn Sn Au Au Sn Sn Au Au Sn Sn Au Au Sn Sn Au Au Sn Sn Au Au Sn Sn Au Au Sn Sn Au Au Sn Sn Au Au Sn Sn Au Au Sn Sn Au Au Sn Sn Au Au Sn", "substrate_atoms": 144, "positions_from_the_learned_potential_A": [[-0.0, 6.09, 6.87], [-9.84, 14.21, 8.18], [-0.01, 3.74, 7.8], [1.7, 6.09, 8.18], [-0.01, 0.32, 7.8], [-2.03, 4.06, 9.42], [2.02, 4.06, 9.41], [-0.0, 0.0, 10.8], [-2.03, 2.03, 10.89], [0.0, 4.06, 10.8], [2.03, 2.03, 10.89], [0.0, 6.09, 12.29], [0.0, 2.03, 12.29], [2.03, 2.03, 13.72], [-0.0, 4.06, 13.72], [-2.03, 2.03, 13.72], [0.0, 0.0, 13.72], [-2.03, 4.06, 15.16], [2.03, 4.06, 15.16], [-12.17, 12.17, 16.59], [-2.03, 2.03, 16.59], [0.0, 4.06, 16.59], [2.03, 2.03, 16.59], [0.0, 6.09, 18.03], [0.0, 2.03, 18.03], [2.03, 2.03, 19.46], [0.0, 4.06, 19.46], [-2.03, 2.03, 19.46], [0.0, 0.0, 19.46], [-2.03, 4.06, 20.9], [2.03, 4.06, 20.9], [-12.17, 12.17, 22.33], [-2.03, 2.03, 22.33], [0.0, 4.06, 22.33], [2.03, 2.03, 22.33], [0.0, 6.09, 23.77], [0.0, 2.03, 23.77], [-10.14, 14.18, 25.18], [0.01, 4.06, 25.19], [-2.03, 2.04, 25.22], [4.03, 4.06, 25.18], [-1.98, 4.06, 26.65], [2.02, 4.08, 26.66], [-0.06, 0.12, 28.01], [1.9, 6.12, 28.14], [0.02, 3.91, 28.05], [-10.01, 14.15, 28.04], [0.03, 1.91, 29.39], [-4.06, 10.15, 6.87], [-1.72, 6.09, 8.18], [-4.06, 7.79, 7.8], [-2.35, 10.15, 8.18], [-4.06, 4.38, 7.8], [-6.09, 8.12, 9.42], [-2.03, 8.12, 9.41], [-4.06, 4.06, 10.8], [-6.09, 6.09, 10.89], [-4.06, 8.12, 10.8], [-2.03, 6.09, 10.89], [-4.06, 10.14, 12.29], [-4.06, 6.09, 12.29], [-2.03, 6.09, 13.72], [-4.06, 8.12, 13.72], [-6.09, 6.09, 13.72], [-4.06, 4.06, 13.72], [-6.09, 8.12, 15.16], [-2.03, 8.12, 15.16], [-4.06, 4.06, 16.59], [-6.09, 6.09, 16.59], [-4.06, 8.12, 16.59], [-2.03, 6.09, 16.59], [-4.06, 10.14, 18.03], [-4.06, 6.09, 18.03], [-2.03, 6.09, 19.46], [-4.06, 8.12, 19.46], [-6.09, 6.09, 19.46], [-4.06, 4.06, 19.46], [-6.09, 8.12, 20.9], [-2.03, 8.12, 20.9], [-4.06, 4.06, 22.33], [-6.09, 6.09, 22.33], [-4.06, 8.12, 22.33], [-2.03, 6.09, 22.33], [-4.06, 10.14, 23.77], [-4.06, 6.09, 23.77], [-2.01, 6.11, 25.2], [-4.08, 8.11, 25.19], [-2.04, 10.13, 25.2], [-4.03, 4.07, 25.19], [-6.12, 8.11, 26.64], [-2.03, 8.11, 26.6], [-4.05, 4.25, 28.0], [-2.21, 10.14, 28.09], [-4.09, 7.92, 27.98], [-1.88, 6.09, 28.1], [-4.08, 6.07, 29.28], [-8.12, 14.2, 6.87], [-5.78, 10.15, 8.18], [-8.12, 11.85, 7.8], [-6.41, 14.2, 8.18], [-8.12, 8.44, 7.8], [-10.15, 12.18, 9.42], [-6.09, 12.17, 9.41], [-8.12, 8.12, 10.8], [-10.14, 10.15, 10.89], [-8.11, 12.17, 10.8], [-6.09, 10.15, 10.89], [-8.12, 14.2, 12.29], [-8.12, 10.14, 12.29], [-6.09, 10.14, 13.72], [-8.12, 12.17, 13.72], [-6.09, 14.2, 13.72], [-8.12, 8.12, 13.72], [-10.14, 12.17, 15.16], [-6.09, 12.17, 15.16], [-8.12, 8.12, 16.59], [-6.09, 14.2, 16.59], [-8.12, 12.17, 16.59], [-6.09, 10.14, 16.59], [-8.12, 14.2, 18.03], [-8.12, 10.14, 18.03], [-6.09, 10.14, 19.46], [-8.12, 12.17, 19.46], [-6.09, 14.2, 19.46], [-8.12, 8.12, 19.46], [-10.14, 12.17, 20.9], [-6.09, 12.17, 20.9], [-8.12, 8.12, 22.33], [-6.09, 14.2, 22.33], [-8.12, 12.17, 22.33], [-6.09, 10.14, 22.33], [-8.12, 14.2, 23.77], [-8.12, 10.14, 23.77], [-6.08, 10.14, 25.22], [-8.08, 12.17, 25.18], [-10.14, 10.17, 25.21], [-4.07, 12.17, 25.19], [-10.14, 12.15, 26.55], [-6.06, 12.17, 26.66], [-8.16, 8.28, 28.04], [-6.28, 14.24, 28.1], [-8.11, 12.04, 28.0], [-5.97, 10.12, 28.13], [-8.15, 10.29, 29.37], [-7.1, 8.92, 43.53], [-5.59, 13.48, 42.39], [-7.6, 11.46, 42.38], [-8.12, 14.0, 41.3], [-8.7, 10.52, 39.93], [-4.14, 12.04, 38.79], [-6.17, 10.02, 38.79], [-6.67, 12.55, 37.56], [-7.18, 9.0, 36.31], [-5.66, 13.53, 35.17], [-7.66, 11.46, 35.04], [-8.28, 14.01, 34.18], [-8.77, 10.4, 32.62], [-4.17, 12.03, 30.83], [-6.31, 10.02, 31.51], [-6.99, 12.56, 30.58], [-10.15, 11.96, 43.53], [3.54, 4.35, 42.39], [1.53, 2.33, 42.38], [1.01, 4.87, 41.3], [0.43, 1.39, 39.93], [-7.18, 15.09, 38.79], [-9.21, 13.06, 38.79], [2.46, 3.42, 37.56], [-10.23, 12.04, 36.31], [3.45, 4.44, 35.16], [1.34, 2.45, 35.0], [0.97, 5.0, 33.77], [0.79, 1.53, 32.38], [-7.29, 14.91, 31.93], [-9.8, 12.44, 30.32], [2.77, 3.63, 30.52], [-1.02, 2.83, 43.53], [0.5, 7.39, 42.39], [-1.52, 5.37, 42.38], [-2.03, 7.91, 41.3], [-2.62, 4.44, 39.93], [1.95, 5.96, 38.79], [-0.08, 3.93, 38.79], [-0.59, 6.46, 37.56], [-1.1, 2.91, 36.31], [0.46, 7.52, 35.06], [-1.53, 5.48, 35.16], [-2.06, 8.04, 33.92], [-2.34, 4.5, 32.69], [-1.78, 2.1, 31.56], [0.05, 4.21, 30.89], [-0.19, 6.96, 30.43], [-4.06, 5.88, 43.53], [-2.55, 10.43, 42.39], [-4.56, 8.42, 42.38], [-5.07, 10.95, 41.3], [-5.66, 7.48, 39.93], [-1.1, 9.0, 38.79], [-3.12, 6.97, 38.79], [-3.63, 9.51, 37.56], [-4.14, 5.96, 36.31], [-2.64, 10.56, 35.14], [-4.61, 8.5, 35.08], [-5.06, 11.11, 33.78], [-5.79, 7.6, 32.69], [-1.22, 9.3, 31.52], [-2.9, 6.86, 31.52], [-3.86, 9.23, 30.41]], "relaxed_positions_A": [[-0.0, 6.09, 6.87], [-9.84, 14.21, 8.18], [-0.01, 3.74, 7.8], [1.7, 6.09, 8.18], [-0.01, 0.32, 7.8], [-2.03, 4.06, 9.42], [2.02, 4.06, 9.41], [-0.0, 0.0, 10.8], [-2.03, 2.03, 10.89], [0.0, 4.06, 10.8], [2.03, 2.03, 10.89], [0.0, 6.09, 12.29], [0.0, 2.03, 12.29], [2.03, 2.03, 13.72], [0.0, 4.06, 13.72], [-2.03, 2.03, 13.72], [0.0, 0.0, 13.72], [-2.03, 4.06, 15.16], [2.03, 4.06, 15.16], [-12.17, 12.17, 16.59], [-2.03, 2.03, 16.59], [0.0, 4.06, 16.59], [2.03, 2.03, 16.59], [0.0, 6.09, 18.03], [0.0, 2.03, 18.03], [2.03, 2.03, 19.46], [0.0, 4.06, 19.46], [-2.03, 2.03, 19.46], [0.0, 0.0, 19.46], [-2.03, 4.06, 20.9], [2.03, 4.06, 20.9], [-12.17, 12.17, 22.33], [-2.03, 2.03, 22.33], [0.0, 4.06, 22.33], [2.03, 2.03, 22.33], [0.0, 6.09, 23.77], [0.0, 2.03, 23.77], [-10.15, 14.17, 25.19], [0.03, 4.06, 25.19], [-2.02, 2.05, 25.22], [4.02, 4.05, 25.19], [-1.98, 4.08, 26.64], [2.02, 4.09, 26.69], [-0.05, 0.14, 28.03], [1.91, 6.15, 28.14], [0.04, 3.91, 28.07], [-10.01, 14.16, 28.05], [0.04, 1.91, 29.41], [-4.06, 10.15, 6.87], [-1.72, 6.09, 8.18], [-4.06, 7.79, 7.8], [-2.35, 10.15, 8.18], [-4.06, 4.38, 7.8], [-6.09, 8.12, 9.42], [-2.03, 8.12, 9.41], [-4.06, 4.06, 10.8], [-6.09, 6.09, 10.89], [-4.06, 8.12, 10.8], [-2.03, 6.09, 10.89], [-4.06, 10.14, 12.29], [-4.06, 6.09, 12.29], [-2.03, 6.09, 13.72], [-4.06, 8.12, 13.72], [-6.09, 6.09, 13.72], [-4.06, 4.06, 13.72], [-6.09, 8.12, 15.16], [-2.03, 8.12, 15.16], [-4.06, 4.06, 16.59], [-6.09, 6.09, 16.59], [-4.06, 8.12, 16.59], [-2.03, 6.09, 16.59], [-4.06, 10.14, 18.03], [-4.06, 6.09, 18.03], [-2.03, 6.09, 19.46], [-4.06, 8.12, 19.46], [-6.09, 6.09, 19.46], [-4.06, 4.06, 19.46], [-6.09, 8.12, 20.9], [-2.03, 8.12, 20.9], [-4.06, 4.06, 22.33], [-6.09, 6.09, 22.33], [-4.06, 8.12, 22.33], [-2.03, 6.09, 22.33], [-4.06, 10.14, 23.77], [-4.06, 6.09, 23.77], [-2.01, 6.1, 25.21], [-4.07, 8.12, 25.19], [-2.03, 10.14, 25.21], [-4.03, 4.06, 25.19], [-6.11, 8.11, 26.64], [-2.03, 8.11, 26.61], [-4.05, 4.27, 28.02], [-2.19, 10.14, 28.09], [-4.08, 7.91, 28.01], [-1.88, 6.1, 28.11], [-4.07, 6.08, 29.32], [-8.12, 14.2, 6.87], [-5.78, 10.15, 8.18], [-8.12, 11.85, 7.8], [-6.41, 14.2, 8.18], [-8.12, 8.44, 7.8], [-10.15, 12.18, 9.42], [-6.09, 12.17, 9.41], [-8.12, 8.12, 10.8], [-10.14, 10.15, 10.89], [-8.11, 12.17, 10.8], [-6.09, 10.15, 10.89], [-8.12, 14.2, 12.29], [-8.12, 10.14, 12.29], [-6.09, 10.14, 13.72], [-8.12, 12.17, 13.72], [-6.09, 14.2, 13.72], [-8.12, 8.12, 13.72], [-10.14, 12.17, 15.16], [-6.09, 12.17, 15.16], [-8.12, 8.12, 16.59], [-6.09, 14.2, 16.59], [-8.12, 12.17, 16.59], [-6.09, 10.14, 16.59], [-8.12, 14.2, 18.03], [-8.12, 10.14, 18.03], [-6.09, 10.14, 19.46], [-8.12, 12.17, 19.46], [-6.09, 14.2, 19.46], [-8.12, 8.12, 19.46], [-10.14, 12.17, 20.9], [-6.09, 12.17, 20.9], [-8.12, 8.12, 22.33], [-6.09, 14.2, 22.33], [-8.12, 12.17, 22.33], [-6.09, 10.14, 22.33], [-8.12, 14.2, 23.77], [-8.12, 10.14, 23.77], [-6.09, 10.14, 25.22], [-8.08, 12.17, 25.2], [-10.14, 10.16, 25.21], [-4.06, 12.17, 25.19], [-10.15, 12.15, 26.57], [-6.05, 12.17, 26.66], [-8.15, 8.3, 28.06], [-6.27, 14.21, 28.1], [-8.14, 12.05, 28.05], [-5.97, 10.12, 28.12], [-8.14, 10.31, 29.38], [-7.12, 8.91, 43.55], [-5.6, 13.47, 42.41], [-7.62, 11.45, 42.4], [-8.13, 13.99, 41.32], [-8.72, 10.51, 39.95], [-4.15, 12.04, 38.81], [-6.18, 10.01, 38.81], [-6.69, 12.54, 37.58], [-7.2, 8.99, 36.34], [-5.69, 13.55, 35.19], [-7.64, 11.41, 35.03], [-8.34, 13.93, 34.19], [-8.81, 10.37, 32.61], [-4.25, 12.1, 30.88], [-6.31, 10.02, 31.54], [-7.06, 12.55, 30.63], [-10.16, 11.96, 43.55], [3.53, 4.34, 42.41], [1.51, 2.32, 42.4], [1.0, 4.86, 41.32], [0.41, 1.38, 39.95], [-7.2, 15.08, 38.81], [-9.23, 13.05, 38.81], [2.44, 3.41, 37.58], [-10.24, 12.04, 36.34], [3.46, 4.41, 35.13], [1.32, 2.45, 35.04], [0.96, 5.0, 33.78], [0.84, 1.57, 32.37], [-7.35, 14.93, 31.98], [-9.86, 12.38, 30.32], [2.78, 3.71, 30.53], [-1.03, 2.83, 43.55], [0.48, 7.38, 42.41], [-1.53, 5.37, 42.4], [-2.05, 7.9, 41.32], [-2.63, 4.43, 39.95], [1.93, 5.95, 38.81], [-0.1, 3.92, 38.81], [-0.6, 6.46, 37.58], [-1.11, 2.91, 36.34], [0.47, 7.51, 35.07], [-1.55, 5.5, 35.15], [-2.06, 8.04, 33.94], [-2.39, 4.55, 32.69], [-1.76, 2.14, 31.61], [0.08, 4.2, 30.93], [-0.21, 6.89, 30.42], [-4.08, 5.87, 43.55], [-2.56, 10.43, 42.41], [-4.58, 8.41, 42.4], [-5.09, 10.95, 41.32], [-5.68, 7.47, 39.95], [-1.11, 8.99, 38.81], [-3.14, 6.97, 38.81], [-3.65, 9.5, 37.58], [-4.15, 5.95, 36.34], [-2.64, 10.55, 35.13], [-4.62, 8.5, 35.09], [-5.06, 11.12, 33.78], [-5.79, 7.58, 32.68], [-1.18, 9.26, 31.53], [-2.93, 6.93, 31.5], [-3.84, 9.36, 30.39]], "largest_force_eV_per_A": 0.027}, "notes_on_the_results": {"warnings": ["Alone, the slab of VFeSb has states deep in its gap, as a face that isn't fully reconstructed does. Its bare levels, the dipole and the work may therefore be far from a real surface's, and so may the line-up where the crystals hardly bond.", "The joined cell has rearranged, moving an atom of Au in AuSn by 1.4 Å, and another search could end elsewhere."]}, "run_times": ["structure search with the learned potential PET-MAD and D3 (208 atoms): 448 s on 16 vCPUs (AMD EPYC).", "r²SCAN+rVV10 potentials and edges of a bulk crystal in our DFT code (3 atoms): 7 s on 16 vCPUs (Intel Xeon).", "HSE06 band edges of a bulk crystal in our DFT code (3 atoms): 13 s on 16 vCPUs (AMD EPYC).", "r²SCAN+rVV10 relaxation of a slab in our DFT code, 3 runs (64 to 208 atoms): 229 to 3,254 s each on 16 vCPUs (Intel Xeon).", "r²SCAN+rVV10 single point of a slab in our DFT code (208 atoms): 600 s on 60 vCPUs (Intel Xeon).", "r²SCAN+rVV10 single point of a slab in our DFT code, 2 runs (64 to 144 atoms): 133 to 370 s each on 16 vCPUs (Intel Xeon)."]}